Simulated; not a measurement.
{"material": "P6₃/mmc Os(0001) on C2/c Nb₂O₅(100)", "family": "metals on semiconductors and insulators", "design": {"substrate": "Nb2O5", "film": "Os", "fit": 1}, "method": "One abrupt interface between two stoichiometric slabs in vacuum, at 0 K, with the film strained to the substrate. Indices are on the axes of each space group's standard setting. Each crystal was relaxed beforehand in r²SCAN+rVV10 in VASP. The learned potential PET-MAD ranked its faces and endings, and with D3 chose the arrangement, and but for magnetic metals and some other magnets set the film's thinning and inner displacements and each slab's far face, which DFT holds as they are. r²SCAN+rVV10 in our DFT code (PAW, 480 eV, dipole correction) relaxed up to 6 Å on each side of the interface, and the same atoms of each slab alone, for up to three pairs of endings. The values are those of the pair with the highest work of separation less the cost of its two cuts, which is the potential's less what the bare slabs gain in DFT. Band edges are those of the unstrained bulk crystals in HSE06, plus any spin–orbit shift from r²SCAN in VASP, lined up by the atoms' potentials in each slab's middle, and followed to the interface along any field there.", "check_against_measurements": {"summary": "The barriers were compared with published measurements on 249 pairs, whatever face was measured and with a pair's two barriers related by its measured gap, and were 0.45 eV off for electrons and 0.53 for holes (root mean square), with the largest misses on wide gaps. Their differences between two substrates under one metal beat predicting none, though for electrons only narrowly without the gaps of over 5 eV, but those between two metals on one substrate didn't: they were 0.44 eV off against 0.38, though 70% of those measured at 0.2 eV or more had the right sign. The works were compared with those of 62 pairs, mostly from liquid drops on ceramics or glass and then raised by 28% (the median by which the solid metals' calculated surface energies exceed their liquids' measured surface tensions), and were 0.76 J/m² too high on average, most of all on nitrides, SiC and diamond, and their differences were worse than predicting none (1.04 against 0.54 J/m²). The dipole is unchecked. Where two metals' barriers were calculated to differ by 0.65 eV or more, the measured difference was typically a third of that, so a ranking of metals is the calculation's, and may not hold in real contacts. The 25 electron barriers that were calculated at 0.6 eV or less, with 1.5 eV or more for holes, were 0.5 eV too low on average. About a fifth of the library was added after this comparison: most of its magnets, ordered alloys and semimetals, every crystal of over 24 atoms, and those with Pr, Nd or a noble gas. Eleven electron barriers with those metals, seven of them Cr's, were then 0.77 eV off, or 0.43 without Cr on BN, which was 2.2 eV too low. Three more were stopped unfinished.", "properties": {"electron barrier": {"bar": "missed, with an error in a change of substrate of 0.63 eV, against a bar of 0.40 and 1.31 for predicting no change", "least_change_taken_as_resolved": "0.65 eV"}, "hole barrier": {"bar": "missed, with an error in a change of substrate of 0.80 eV, against a bar of 0.40 and 1.71 for predicting no change", "least_change_taken_as_resolved": "0.8 eV"}}, "failed": {"a barrier's change between two metals on one substrate": "an error of 0.44 eV, against a bar of 0.40 and 0.38 for predicting no change", "work of separation": "an error in a change of 1.04 J/m², against a bar of 0.45 and 0.54 for predicting no change"}}, "known_limit": "Against measurements of liquid metals on crystals with a gap, this method's works of separation did worse than predicting no change. They are those of ideal, clean faces, and can be many times the measured ones, above all on diamond, SiC and nitrides. Our DFT code often warns that a k-mesh, which is shifted off Γ, lacks the crystal's symmetry. For 107 bulk crystals with that warning, the HSE06 gaps were within 0.1 eV of VASP's. Its effect on the slabs is untested.", "warnings": ["Nothing tests how far the two crystals would react in time, or whether this interface could be grown. Other faces, endings or oxygen contents can give very different values."], "caution": "Some of these results are doubtful; see the notes after them.", "substrate": {"formula": "Nb2O5", "space_group": "C2/c", "lattice_lengths_A": [12.77, 4.868, 5.545], "face": "(100)", "cells_in_the_ending": 1, "outer_planes_before_relaxing": "O₂, Nb₂ at 0.8 Å, O₂ at 1.2 Å, O₂ at 2.5 Å", "on_the_relaxed_bare_face": "each element's outermost atom lies at a depth of 0.0 Å for O and 0.8 Å for Nb", "hse06_gap_eV": 4.11, "r2scan_rvv10_gap_without_spin_orbit_coupling_eV": 3.09, "spin_orbit_coupling_included": true, "bare_ionisation_energy_eV": 8.77, "bare_electron_affinity_eV": 4.67}, "film": {"formula": "Os", "space_group": "P6_3/mmc", "lattice_lengths_A": [2.728, 2.728, 4.315], "face": "(0001)", "cells_in_the_ending": 1, "outer_planes_before_relaxing": "Os, Os at 2.2 Å", "note": "The lattice lengths are the unstrained crystal's, and the bare levels the strained film's.", "bare_work_function_eV": 5.38}, "fit": "4 cells of Os(0001) on 1 of Nb₂O₅(100), with [1-100] along [010], in 27.0 Å² and 66 atoms; the film is strained by +3.0% and +1.6% in the plane and −0.9% along its normal", "values": {"electron_barrier_eV": 1.08, "hole_barrier_eV": 3.03, "work_of_separation_J_per_m2": 2.1, "shortest_distance_across_A": 2.04, "interface_dipole_eV": -0.37}, "standard_errors": {}, "definitions": {"electron_barrier_eV": "The substrate's conduction edge less the Fermi level.", "hole_barrier_eV": "The Fermi level less the substrate's valence edge.", "work_of_separation_J_per_m2": "The energy to part the interface into two relaxed slabs, with the film still strained.", "shortest_distance_across_A": "The shortest distance between an atom of the substrate and one of the film.", "interface_dipole_eV": "How far joining raises the film's levels against the substrate's, from where a common vacuum level puts them."}, "search": ["the learned potential PET-MAD, with D3's dispersion, relaxed 32 placings, and has a work of separation of 1.99 J/m² for this one", "Nb₂O₅ ends, before relaxing and in one cell of its face, in O₂, Nb₂ at 0.8 Å, O₂ at 1.2 Å, O₂ at 2.5 Å", "Os ends, before relaxing and in one cell of its face, in Os, Os at 2.2 Å"], "other_endings": [], "bonding": "shortest distance across 2.04 Å (Os–O, the film's atom first); contacts within 1.17 times their covalent radii and 0.7 Å of both atoms' shortest: Os–O 11.1 per nm² at 2.04–2.17 Å, Os–Nb 3.7 per nm² at 2.71 Å", "structure": {"cell_A": [[4.868, 0.0, 0.0], [0.0, 5.545, 0.0], [0.0, 0.0, 43.2]], "symbols": "O O Nb Nb O O O O O O Nb Nb O O O O Nb Nb O O O O O O Nb Nb O O O O Nb Nb O O O O O O Nb Nb O O Os Os Os Os Os Os Os Os Os Os Os Os Os Os Os Os Os Os Os Os Os Os Os Os", "substrate_atoms": 42, "positions_from_the_learned_potential_A": [[0.14, 5.12, 6.65], [4.73, 2.35, 6.65], [1.08, 3.54, 7.45], [3.78, 0.77, 7.45], [2.33, 2.12, 7.43], [2.54, 4.9, 7.43], [4.35, 0.87, 9.24], [0.51, 3.64, 9.24], [2.71, 2.78, 10.58], [2.15, 0.01, 10.58], [3.68, 1.32, 10.98], [1.18, 4.09, 10.98], [4.52, 4.97, 11.78], [0.35, 2.2, 11.78], [2.79, 1.14, 12.87], [2.08, 3.91, 12.87], [3.61, 4.81, 13.69], [1.26, 2.03, 13.69], [4.59, 3.34, 14.07], [0.28, 0.57, 14.07], [1.95, 2.5, 15.41], [2.92, 5.27, 15.41], [0.28, 4.43, 16.75], [4.59, 1.66, 16.75], [1.26, 2.97, 17.13], [3.61, 0.19, 17.13], [2.08, 1.09, 17.95], [2.79, 3.86, 17.95], [0.35, 2.8, 19.07], [4.5, 0.02, 19.05], [1.2, 0.89, 19.76], [3.68, 3.68, 19.89], [2.12, 4.98, 20.25], [2.71, 2.2, 20.28], [4.22, 4.18, 21.66], [0.48, 1.32, 21.54], [2.78, 0.65, 23.77], [2.15, 3.23, 23.0], [3.62, 4.43, 23.5], [1.17, 1.65, 23.21], [4.63, 2.63, 23.99], [0.42, 5.34, 23.92], [3.45, 5.06, 36.55], [2.63, 0.9, 34.49], [3.44, 5.06, 32.34], [2.62, 0.89, 30.21], [3.44, 5.04, 28.04], [2.65, 0.87, 25.94], [3.45, 2.29, 36.55], [2.63, 3.67, 34.49], [3.44, 2.29, 32.34], [2.62, 3.67, 30.2], [3.44, 2.26, 28.06], [2.61, 3.62, 26.01], [1.01, 0.9, 36.55], [0.19, 2.29, 34.49], [1.01, 0.9, 32.34], [0.19, 2.29, 30.21], [1.02, 0.92, 28.04], [0.16, 2.37, 25.98], [1.01, 3.67, 36.55], [0.19, 5.06, 34.49], [1.01, 3.67, 32.34], [0.19, 5.07, 30.2], [0.99, 3.69, 28.07], [0.24, 5.1, 25.95]], "relaxed_positions_A": [[0.14, 5.12, 6.65], [4.73, 2.35, 6.65], [1.08, 3.54, 7.45], [3.78, 0.77, 7.45], [2.33, 2.12, 7.43], [2.54, 4.9, 7.43], [4.35, 0.87, 9.24], [0.51, 3.64, 9.24], [2.71, 2.78, 10.58], [2.15, 0.01, 10.58], [3.68, 1.32, 10.98], [1.18, 4.09, 10.98], [4.52, 4.97, 11.78], [0.35, 2.2, 11.78], [2.79, 1.14, 12.87], [2.08, 3.91, 12.87], [3.61, 4.81, 13.69], [1.26, 2.03, 13.69], [4.59, 3.34, 14.07], [0.28, 0.57, 14.07], [1.95, 2.5, 15.41], [2.92, 5.27, 15.41], [0.28, 4.43, 16.75], [4.59, 1.66, 16.75], [1.26, 2.97, 17.13], [3.61, 0.19, 17.13], [2.08, 1.09, 17.95], [2.79, 3.86, 17.95], [0.35, 2.81, 19.05], [4.51, 0.02, 19.05], [1.2, 0.92, 19.78], [3.72, 3.71, 19.95], [2.15, 5.01, 20.25], [2.71, 2.22, 20.27], [4.26, 4.16, 21.66], [0.44, 1.37, 21.51], [2.7, 0.9, 23.77], [2.06, 3.49, 22.78], [3.54, 4.64, 23.52], [1.16, 1.94, 23.12], [4.62, 2.86, 23.98], [0.29, 5.6, 23.9], [3.42, 5.39, 36.51], [2.6, 1.24, 34.45], [3.41, 5.39, 32.29], [2.6, 1.23, 30.13], [3.42, 5.39, 28.01], [2.62, 1.2, 25.92], [3.42, 2.62, 36.51], [2.6, 4.01, 34.45], [3.41, 2.62, 32.29], [2.61, 4.0, 30.13], [3.41, 2.6, 28.02], [2.63, 3.99, 25.99], [0.99, 1.24, 36.51], [0.17, 2.62, 34.45], [0.98, 1.23, 32.29], [0.17, 2.62, 30.13], [1.0, 1.25, 28.0], [0.14, 2.68, 25.97], [0.99, 4.01, 36.51], [0.17, 5.39, 34.45], [0.98, 4.01, 32.29], [0.17, 5.41, 30.13], [0.99, 4.02, 28.03], [0.2, 5.43, 25.95]], "largest_force_eV_per_A": 0.06}, "notes_on_the_results": {"warnings": ["Alone, the slab of Nb₂O₅ has states deep in its gap, as a face that isn't fully reconstructed does. Its bare levels, the dipole and the work may therefore be far from a real surface's, and so may the line-up where the crystals hardly bond."]}, "run_times": ["structure search with the learned potential PET-MAD and D3 (66 atoms): 120 s on 16 vCPUs (AMD EPYC).", "r²SCAN+rVV10 potentials and edges of a bulk crystal in our DFT code (14 atoms): 8 s on 16 vCPUs (Intel Xeon).", "HSE06 band edges of a bulk crystal in our DFT code (14 atoms): 19 s on 16 vCPUs (Intel Xeon).", "r²SCAN+rVV10 relaxation of a slab in our DFT code, 3 runs (24 to 66 atoms): 29 to 378 s each on 16 vCPUs (AMD EPYC, Intel Xeon).", "r²SCAN+rVV10 single point of a slab in our DFT code, 3 runs (24 to 66 atoms): 22 to 132 s each on 16 vCPUs (AMD EPYC)."]}